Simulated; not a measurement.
{"formula": "Hf4GeAs3", "space_group": "P-3m1", "property": "plasma frequency and Fermi velocity", "method": {"name": "r²SCAN", "program": "The DFT code and BoltzTraP2 26.3.1", "known_error": "In our tests on 28 metals, its plasma frequencies missed the measured ones by 13% in the median and were mostly too high, most of all in the magnets Fe and FeSn, at 1.7 and 2.6 times the measured."}, "notes": ["BoltzTraP2 interpolated the bands from 423 irreducible k-points. The sums over the Fermi surface are at 300 K, without spin–orbit coupling. The plasma frequency is Drude's, unscreened. All electrons are taken to have one mean free path λ, which isn't calculated. Correlations that make electrons heavier are left out."], "values": {"plasma_frequency_eV": 3.45, "rms_fermi_velocity_1e5_m_per_s": 5.33, "resistivity_times_mean_free_path_1e-16_ohm_m2": 22.8, "lowest_plasma_frequency_eV": 2.58, "highest_plasma_frequency_eV": 3.81, "resistivity_times_mean_free_path_along_best_axis_1e-16_ohm_m2": 18.7, "resistivity_times_mean_free_path_along_worst_axis_1e-16_ohm_m2": 40.6}, "structure": {"cell": {"a": 3.796, "c": 12.735}, "sites": [["Hf", "2d", "1/3", "2/3", 0.1186], ["Hf", "2d", "1/3", "2/3", 0.3824], ["Ge", "1a", 0, 0, 0], ["As", "1b", 0, 0, 0.5], ["As", "2d", "1/3", "2/3", 0.7495]], "relaxed_in": "r²SCAN", "starting_structure": "a guess, made by putting other elements into another crystal's structure, and relaxing or resizing it with learned potentials"}, "ground_state": {"method": "r²SCAN", "program": "dft", "energy_above_hull_meV_per_atom": 0, "magnetic_order": "none"}, "notes_on_the_results": {"notes": ["The plasma frequency is 3.81 eV in the ab plane and 2.58 along c, with a root mean square of 3.45. On their own k-mesh, these sums have 0.32 states per eV and atom at the Fermi level.", "The resistivity times λ is 18.7 × 10⁻¹⁶ Ω m² in the ab plane and 40.6 along c, with a harmonic mean of 22.8."]}, "run_times": {"this_property": ["r²SCAN single point with band energies (8 atoms, 324 k-points, bands at 69 k-points): 17 s on 4 vCPUs (AMD EPYC).", "r²SCAN single point with band energies, 4 runs (8 atoms, 324 k-points): from 11 s (bands at 180 k-points) to 18 s (bands at 320 k-points) on 16 vCPUs (AMD EPYC), summing to 65 s.", "BoltzTraP2, band interpolation and Boltzmann transport, 3 runs (8 atoms, 7 bands): from 4 s (69 irreducible k-points) to 5 s (423 irreducible k-points) on 4 vCPUs (Intel Xeon), summing to 14 s.", "Together these used 19 vCPU-minutes."]}}